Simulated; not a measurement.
{"property": "nucleation of a metal on a surface: a small cluster, flat against heaped", "metal": "Cu", "atoms": 6, "substrate": "bare bixbyite In₂O₃(111)", "series": ["Cu clusters on bare bixbyite In₂O₃(111), by the number of atoms", "Clusters of 6 atoms on bare bixbyite In₂O₃(111), by the metal", "Clusters of 6 Cu atoms, by the substrate"], "slab": "The slab was cut from the bulk crystal, with 3 trilayers, of which the lowest is held. Its back is bare and relaxed. Its cell has 120 atoms. A metal can give electrons to this oxide's low empty band. Its energies would then depend more on the cell, the k-mesh and any self-trapping, which weren't tested here.", "method": "Plane-wave PAW DFT, with a dipole correction, a 2×2 k-mesh and 0.03 eV of Gaussian smearing, from which the energies are extrapolated to none. r²SCAN+rVV10 (cutoff 570 eV) chose the structures. PBEsol (510 eV) and rev-vdW-DF2 (510 eV) relaxed those again wherever they give a value, with no wider search. All are on r²SCAN+rVV10's lattice. HSE06+D3(BJ) (510 eV) gives single points on r²SCAN+rVV10's structures. In the DFT code each final energy had a search for lower electronic states with collinear spins, which doesn't try every magnetic order. There is no spin–orbit, zero-point or thermal term, and no vibrations were calculated. The free atom is in each method's lowest state, which needn't be the real atom's.", "search": "The learned potentials PET-MAD-S v1.6.0 and PET-OMat-S v1.0.0 (with D3) and a third one relaxed 490 random, grown and altered starts, and any that split or came within 4.3 Å of its periodic image was dropped. r²SCAN+rVV10 at 450 eV on a 1×1 k-mesh shifted off Γ began to relax 22 of their low structures, and went on with 7, of which 2 had the full settings. A potential also chose some of the relaxations' steps, but every structure here ends on DFT's own forces (at most 0.06 eV/Å, or 0.08 in the other relaxed methods).", "definitions": "A cluster is heaped if an atom sits on top of others, or stands over 1.2 Å above one and clearly further from the slab, so an upright one counts. Any other is called flat, and can be tilted, puckered or even three-dimensional. Either may be a saddle. One under which a bond of the slab has parted counts apart, as reacted. Reactions, alloying and defects weren't searched for. But for their difference, the energies are of the lower of flat and heaped, and a positive binding is a gain.", "known_errors": "This method missed our own marks against measurements. In r²SCAN+rVV10, dimers' binding on metals had a median error of 47% (0.09 eV; always guessing the measured median gives 34%), too strong in 6 of 14, with the right sign in 10 of 11 changes over 0.1 eV. Lone atoms' binding, nearly all on metals, had a median error of 26% (0.53 eV; always guessing the measured median gives 15%), too strong in 21 of 26, with the right sign in 48 of 62 changes over 0.1 eV. Whether the flat cluster of six is the lower gave the observed wetting in 50 of 59 pairs, and wrongly said 'wets' in 9 and 'does not wet' in 0, while guessing that metals alone are wetted gets 50. No nitride, silica or passivated face was among these. A search of twice the effort from another seed, on 25 random pairs of this sort, ended over 0.1 eV lower for 8 of 129 structures and as much higher for 1 (by at most 1.2 eV, or 11% of that one's binding against free atoms). It found 6 forms that the first hadn't, and missed 3. With a denser mesh (and a metal one layer thicker) or a wider sheet, the binding per atom of 12 clusters of four against free atoms moved by at most 0.09 eV (2%). Heaped less flat moved by at most 0.11 eV (10% of its mean size), but for one case whose new search missed the lowest heap, by 2.0 eV.", "doubts": ["Some of these results are doubtful; see the notes after them."], "energies_eV": {"heaped less flat, for the whole cluster (positive if flat is lower)": {"r²SCAN+rVV10": -0.12, "PBEsol": -0.45, "rev-vdW-DF2": -0.52, "HSE06+D3(BJ)": -0.08}, "binding per atom, against lone adatoms": {"r²SCAN+rVV10": 0.22, "PBEsol": 0.08, "rev-vdW-DF2": 0.08, "HSE06+D3(BJ)": 0.26}, "binding of the last atom, against a lone adatom": {"r²SCAN+rVV10": 0.51, "PBEsol": 0.46, "rev-vdW-DF2": 0.39}, "energy per atom over the bulk metal": {"r²SCAN+rVV10": 1.06, "PBEsol": 0.97, "rev-vdW-DF2": 0.83}, "binding per atom, against free atoms": {"r²SCAN+rVV10": 3.08, "PBEsol": 3.11, "rev-vdW-DF2": 2.77, "HSE06+D3(BJ)": 2.56}, "binding against two clusters, of 4 and 2 atoms": {"r²SCAN+rVV10": 0.97, "PBEsol": 0.98, "rev-vdW-DF2": 0.73, "HSE06+D3(BJ)": 0.81}, "binding against two clusters, of 3 and 3 atoms": {"r²SCAN+rVV10": 0.7, "PBEsol": 0.81, "rev-vdW-DF2": 0.65}}, "agreement_on_the_sign": {"heaped less flat, for the whole cluster (positive if flat is lower)": "all 4 methods agree", "binding per atom, against lone adatoms": "all 4 methods agree"}, "structures_in_r²SCAN+rVV10": {"surface_cell_ang": [[14.32, 0.0], [-7.16, 12.4]], "flat": {"shape": "planar", "raised_atoms": 0, "distances_between_neighbours_ang": [2.35, 2.36, 2.36, 2.4, 2.41, 2.42, 2.43, 2.44, 2.44], "each_atom's_nearest_in_the_slab_ang": ["O 2.01", "O 1.96", "In 3.29", "O 1.98", "O 2.03", "O 1.89"], "heights_over_the_clean_slab's_highest_atom_but_H_ang": [1.17, 1.25, 1.52, 1.16, 1.08, 1.36], "largest_move_of_a_slab_atom_but_H_ang": 0.23, "bader_charge_e": 0.83, "atoms'_Hirshfeld_moments_muB": [0.0, 0.1, 0.1, 0.1, 0.1, 0.0], "moment_of_the_cell_muB": 0.5, "work_function_eV": 4.57, "binding_within_the_cluster_lifted_off_and_frozen_eV": 11.86, "binding_of_that_frozen_cluster_to_the_slab_eV": 6.51, "distance_to_its_periodic_image_ang": 9.6, "atoms_from_its_middle_ang": ["Cu -0.77 -2.07 -0.08", "Cu -2.04 0.00 -0.01", "Cu 0.38 0.00 0.26", "Cu 1.59 -2.05 -0.10", "Cu 1.58 2.06 -0.18", "Cu -0.75 2.07 0.11"], "nearest_slab_atoms_ang": ["O -1.37 3.31 -1.18", "O -3.37 0.12 -1.44", "O 2.26 -3.17 -1.59", "O -1.36 -3.24 -1.61", "O 2.19 3.41 -1.56", "In 0.47 -1.96 -2.37", "In 2.32 1.39 -2.51", "In -1.54 1.28 -2.26", "In -2.96 -1.87 -2.14", "O 2.20 -0.68 -2.83", "O -1.17 -0.69 -2.99", "O 0.26 1.98 -3.12", "In 0.29 4.11 -2.40", "In 3.81 -2.15 -2.61"]}, "heaped": {"shape": "three-dimensional", "raised_atoms": 2, "distances_between_neighbours_ang": [2.29, 2.29, 2.32, 2.38, 2.39, 2.39, 2.41, 2.41, 2.51, 2.54, 2.55, 2.56], "each_atom's_nearest_in_the_slab_ang": ["O 1.89", "O 1.87", "O 1.89", "O 1.86", "O 4.11", "O 4.12"], "heights_over_the_clean_slab's_highest_atom_but_H_ang": [1.84, 1.4, 1.83, 1.66, 3.49, 3.64], "largest_move_of_a_slab_atom_but_H_ang": 0.2, "bader_charge_e": 1.11, "atoms'_Hirshfeld_moments_muB": [0.0, 0.0, 0.0, 0.0, 0.0, 0.0], "moment_of_the_cell_muB": 0.0, "work_function_eV": 3.74, "binding_within_the_cluster_lifted_off_and_frozen_eV": 11.98, "binding_of_that_frozen_cluster_to_the_slab_eV": 6.49, "distance_to_its_periodic_image_ang": 10.6, "atoms_from_its_middle_ang": ["Cu 0.64 0.96 -0.47", "Cu -1.86 1.18 -0.91", "Cu -0.59 -1.01 -0.48", "Cu 1.94 -1.18 -0.65", "Cu -1.09 0.64 1.18", "Cu 0.96 -0.59 1.33"], "nearest_slab_atoms_ang": ["O 2.68 -1.67 -2.28", "O -2.47 1.72 -2.60", "O 1.04 1.44 -2.25", "O -0.80 -1.59 -2.26", "In 0.96 -0.60 -3.29", "In -2.36 -0.43 -3.29", "In -0.57 2.43 -3.49"]}}, "states_in_HSE06+D3(BJ)": {"flat": {"moment_of_the_cell_muB": 0.5, "work_function_eV": 4.38}, "heaped": {"moment_of_the_cell_muB": 0.0, "highest_filled_and_lowest_empty_level_on_the_mesh_from_the_vacuum_eV": [-3.41, -3.35]}, "clean slab": {"band_edges_from_the_vacuum_on_a_3x3_mesh_through_Gamma_eV": [-7.18, -4.8]}, "D3's_part_of_heaped_less_flat_which_can_jump_with_coordination_eV": 0.45}, "lone_adatom": {"binding_against_the_free_atom_eV": {"r²SCAN+rVV10": 2.86, "PBEsol": 3.03, "rev-vdW-DF2": 2.69, "HSE06+D3(BJ)": 2.3}, "in_r²SCAN+rVV10": {"each_atom's_nearest_in_the_slab_ang": ["O 1.90, O 1.90"], "heights_over_the_clean_slab's_highest_atom_but_H_ang": [0.92], "largest_move_of_a_slab_atom_but_H_ang": 0.39, "bader_charge_e": 0.63, "atoms'_Hirshfeld_moments_muB": [0.0], "moment_of_the_cell_muB": 0.0, "work_function_eV": 4.15}}, "free_atom's_unpaired_electrons": {"r²SCAN+rVV10": 1.0, "PBEsol": 1.0, "rev-vdW-DF2": 1.0, "HSE06+D3(BJ)": 1.0}, "bulk_metal_cohesive_energy_eV": {"r²SCAN+rVV10": 4.14, "PBEsol": 4.08, "rev-vdW-DF2": 3.6}, "clean_slab_in_r²SCAN+rVV10": {"band_edges_from_the_vacuum_on_a_3x3_mesh_through_Gamma_eV": [-6.5, -5.1]}, "other_runs": "Those of the lone adatom, the clean slab and the other references are in this pair's record of two atoms, and each smaller cluster's in its own.", "notes_on_the_results": {"doubts": ["With 2 Cu a reacted structure lies lower in r²SCAN+rVV10, so the intact ones that the energies use are only metastable."]}, "run_times": ["relaxations with a learned potential, and not DFT, 5 runs (126 atoms): 1 to 31 s each on one shared H100.", "search for a cluster's structures on the learned potential PET-MAD-S v1.6.0 (126 atoms): 525 s on 8 vCPUs (Intel Xeon).", "search for a cluster's structures on the learned potential PET-OMat-S v1.0.0 (126 atoms): 428 s on 8 vCPUs (Intel Xeon).", "r²SCAN+rVV10 points of a first look at a cluster, in the DFT code, 12 runs (126 atoms): 290 to 551 s each on 8 vCPUs (AMD EPYC 9755, Intel Xeon).", "r²SCAN+rVV10 points of a first look at a cluster (first steps chosen on PET-MAD-S v1.6.0, corrected to them), in the DFT code, 7 runs (126 atoms): 241 to 710 s each on 8 vCPUs (AMD EPYC, AMD EPYC 9755, Intel Xeon).", "r²SCAN+rVV10 points of a first look at a cluster (first steps chosen on PET-OMat-S v1.0.0, corrected to them), in the DFT code, 3 runs (126 atoms): 303 to 543 s each on 8 vCPUs (AMD EPYC 9755, Intel Xeon).", "r²SCAN+rVV10 points that relax a cluster, in the DFT code, 4 runs (126 atoms): 115 to 345 s each on 8 vCPUs (AMD EPYC, AMD EPYC 9755, Intel Xeon).", "r²SCAN+rVV10 points that relax a cluster (first steps chosen on PET-MAD-S v1.6.0, corrected to them), in the DFT code (126 atoms): 387 s on 8 vCPUs (Intel Xeon).", "r²SCAN+rVV10 points that relax a cluster (first steps chosen on PET-OMat-S v1.0.0, corrected to them), in the DFT code (126 atoms): 112 s on 8 vCPUs (Intel Xeon).", "r²SCAN+rVV10 points that relax a cluster, with the search for lower states, in the DFT code (126 atoms): 1,878 s on 16 vCPUs (Intel Xeon).", "r²SCAN+rVV10 points that relax a cluster, with the search for lower states (first steps chosen on PET-OMat-S v1.0.0, corrected to them), in the DFT code (126 atoms): 6,080 s on 16 vCPUs (Intel Xeon).", "PBEsol points that relax a cluster, with the search for lower states, in the DFT code (126 atoms): 701 s on 16 vCPUs (AMD EPYC).", "rev-vdW-DF2 points that relax a cluster, with the search for lower states, in the DFT code (126 atoms): 718 s on 16 vCPUs (AMD EPYC).", "HSE06+D3(BJ) single point, with no result as it ran out of memory, 2 runs: 2,947 to 6,004 s each on 32 vCPUs (AMD EPYC 9755, Intel Xeon).", "HSE06+D3(BJ) single point of a cluster on its slab, with the search for lower states, in the DFT code, 2 runs (126 atoms): 108 to 289 s each on one H100.", "r²SCAN+rVV10 single points of a cluster lifted off its slab, with the search for lower states, in the DFT code, 2 runs (6 atoms): 163 to 396 s each on 8 vCPUs (AMD EPYC 9755, Intel Xeon).", "PBEsol points that relax a cluster, with the search for lower states (first steps chosen on PET-OMat-S v1.0.0, corrected to them), in the DFT code (126 atoms): 840 s on 16 vCPUs (Intel Xeon).", "rev-vdW-DF2 points that relax a cluster, with the search for lower states (first steps chosen on PET-OMat-S v1.0.0, corrected to them), in the DFT code (126 atoms): 571 s on 16 vCPUs (AMD EPYC)."]}